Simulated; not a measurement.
{"formula": "AgRhF4", "space_group": "P2_1/c", "property": "Seebeck coefficient against doping and temperature", "of": {"carriers": "electrons"}, "method": {"name": "Boltzmann equation at a constant relaxation time, on HSE06's bands with spin–orbit coupling, as our own script fitted them to its levels and r²SCAN's", "program": "The DFT code and BoltzTraP2 26.3.1", "known_error": "In our tests on 16 doped crystals with gaps under 1 eV in r²SCAN, it missed 66 measured coefficients by 20 μV/K in the median, and nine in ten by under 70."}, "notes": ["BoltzTraP2 interpolated the bands from 186 k-points that symmetry leaves distinct, and misses further points near the edges by about 1 meV.", "Each mass is that of one parabolic band with as many electrons and the same conductivity or Seebeck coefficient.", "While one sign of carrier conducts, the coefficient depends on how the relaxation time changes with energy, and not on its length. The second set of values has scattering in proportion to the density of states, which in doped crystals missed measurements by more, nearly always falling short, and sometimes had the wrong sign.", "Doping only moves the Fermi level in the static crystal's bands, which is crude at 10²¹ per cm³. Phonon drag and polarons are left out, and whether the crystal can be so doped or so heated isn't calculated.", "The remaining notes are on the crystal's structure and ground state.", "r²SCAN puts Cu's and Ag's filled d levels too high, so such a compound's gap is typically 1 to 2 eV too narrow, and can close."], "caution": "Some of these results are doubtful; see the notes after them.", "structure": {"cell": {"a": 6.086, "b": 4.974, "c": 5.222, "beta": 95.63}, "sites": [["Ag", "2a", 0, 0, 0], ["Rh", "2d", 0.5, 0, 0.5], ["F", "4e", 0.1963, 0.1244, 0.4009], ["F", "4e", 0.3928, 0.6674, 0.3118]], "relaxed_in": "r²SCAN", "starting_structure": "a guess, made by putting other elements into another crystal's structure, and relaxing or resizing it with learned potentials"}, "values": {"net_doping_per_cm3": [1e+18, 1e+19, 1e+20, 1e+21], "seebeck_coefficient_microvolt_per_K": {"300 K": [-655, -457, -261, -81], "600 K": [-725, -526, -328, -138], "900 K": [-767, -568, -370, -178]}, "seebeck_coefficient_with_scattering_by_density_of_states_microvolt_per_K": {"300 K": [-618, -420, -232, -73], "600 K": [-702, -503, -307, -119], "900 K": [-741, -543, -345, -152]}, "seebeck_coefficient_by_axis_microvolt_per_K": {"best conducting": {"300 K": [-657, -459, -263, -81], "600 K": [-724, -525, -327, -142], "900 K": [-769, -570, -372, -178]}, "second": {"300 K": [-657, -459, -263, -83], "600 K": [-728, -530, -332, -135], "900 K": [-766, -568, -370, -178]}, "third": {"300 K": [-579, -380, -183, -13], "600 K": [-646, -448, -250, -79], "900 K": [-705, -507, -311, -143]}}, "conductivity_over_relaxation_time_1e18_per_ohm_m_s": {"300 K": [0.011, 0.11, 1.1, 10], "600 K": [0.01, 0.1, 1.0, 9.7], "900 K": [0.0097, 0.097, 0.96, 9.3]}, "conductivity_over_relaxation_time_by_axis_1e18_per_ohm_m_s": {"best conducting": {"300 K": [0.016, 0.16, 1.6, 15], "600 K": [0.015, 0.15, 1.5, 14], "900 K": [0.014, 0.14, 1.4, 14]}, "second": {"300 K": [0.015, 0.15, 1.5, 15], "600 K": [0.015, 0.15, 1.5, 14], "900 K": [0.014, 0.14, 1.4, 14]}, "third": {"300 K": [0.0009, 0.0089, 0.078, 0.26], "600 K": [0.00045, 0.0045, 0.041, 0.23], "900 K": [0.0003, 0.003, 0.029, 0.21]}}, "fermi_level_above_the_conduction_band_bottom_eV": {"300 K": [-0.13, -0.07, -0.01, 0.1], "600 K": [-0.32, -0.2, -0.08, 0.08], "900 K": [-0.52, -0.34, -0.16, 0.06]}, "conductivity_mass_in_electron_masses": {"300 K": [2.6, 2.6, 2.6, 2.8], "600 K": [2.8, 2.8, 2.8, 2.9], "900 K": [2.9, 2.9, 2.9, 3.0]}, "seebeck_mass_in_electron_masses": {"300 K": [3.5, 3.5, 3.5, 2.8], "600 K": [3.0, 3.0, 3.0, 2.7], "900 K": [2.8, 2.8, 2.8, 2.6]}, "highest_power_factor_over_relaxation_time_1e10_W_per_m_K2_s": {"300 K": 9.3, "600 K": 19, "900 K": 29}, "doping_at_that_power_factor_per_cm3": {"300 K": 3e+20, "600 K": 7e+20, "900 K": 1e+21}, "seebeck_coefficient_at_that_power_factor_microvolt_per_K": {"300 K": -161, "600 K": -165, "900 K": -178}, "gap_of_these_bands_eV": 2.27}, "ground_state": {"method": "r²SCAN", "program": "dft", "energy_above_hull_meV_per_atom": 4, "magnetic_order": "none"}, "notes_on_the_results": {"notes": ["The bands are r²SCAN's, corrected by a fit to HSE06's own levels at 41 k-points. Near the edges the fit misses a point that is left out of it by about 6 meV, on average.", "The bands have a gap of 2.27 eV, against a gap of 0.83 eV in r²SCAN with spin–orbit coupling.", "Within 0.3 eV of their bottom, the conduction bands have minima at the zone-boundary point k = (0.5, 0, 0) (one valley). Here k is in the reciprocal axes of the conventional cell. Valleys with a barrier of under 15 meV between them count as one.", "The values without an axis are for grains of all orientations side by side. In so low a symmetry the axes are the conductivity's principal ones, which are found anew at each doping and temperature. It can conduct under 5% as well along the third as it does at best, so the coefficient there is of little use.", "The highest power factor is sought among the dopings of 10¹⁷ to 10²¹ per cm³ that give the coefficient the carriers' own sign, and leave the Fermi level within 0.5 eV of the gap. At 900 K it is still rising at one of those limits."]}, "run_times": {"this_property": ["r²SCAN+SOC single point with band energies, 5 runs (12 atoms, 120 k-points): from 7 s (bands at 18 k-points) to 29 s (bands at 96 k-points) on 16 vCPUs, summing to 92 s.", "Gaussian-process model of a hybrid's correction to the bands, 3 runs: 1 to 2 s each on 4 vCPUs (AMD EPYC), summing to 5 s.", "HSE06+SOC single point with band energies, 2 runs (12 atoms, 24 k-points, light settings): 94 s (bands at 18 k-points) and 1.7 min (bands at 12 k-points) on 16 vCPUs (Intel Xeon).", "BoltzTraP2, band interpolation and Boltzmann transport (12 atoms, 9 bands, 186 irreducible k-points): 5 s on 4 vCPUs (AMD EPYC).", "BoltzTraP2, band interpolation and search for valleys (12 atoms, 9 bands, 186 irreducible k-points): 2 s on 4 vCPUs (AMD EPYC).", "Together these used 77 vCPU-minutes."]}}